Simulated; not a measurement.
{"series": "Reactions of Hf(CH3O)4 in the gas: abstraction at C–H", "what_changes": "the other molecule", "about": "These values are gathered from the members' own records, and the series may have further members that aren't given here. A pair of members is compared in the methods that have both. The methods disagree on it if two put it in opposite orders, each by more than any stated margin, and it's otherwise too close to tell if one is within that margin. Signs are counted likewise. A percentage is null where the mean size is within the margin. Agreement between methods doesn't show that they're right.", "quantities": [{"quantity": "the reaction's enthalpy at 298 K, in kJ/mol", "methods_and_checks": ["Single points in def2-TZVPD in PySCF, on ωB97X-D3(BJ) structures (or in a few cases ωB97X-V's) that the learned potential OrbMol-v2 proposed, with harmonic thermal terms. Each is one reaction of free molecules in the gas, which was listed by rule, and the pair may react faster in another way. Against measurements on small molecules, ωB97M-V missed three of our five marks. Its reaction enthalpies are off by 7 kJ/mol on average (8%) in 27 cases with no transition metal, which passed, and by 20 (24%) in 14 with one, which missed. Its 16 rates of abstraction are off threefold on average, which passed. Its 12 other rates are off twentyfold, and their changes between like cases by 106%, which missed. The worst are its only two of transition metals: Ti(NMe2)4 with NH3 is ten million times too slow, for no known reason, and Fe(CO)4 with H2, which changes spin, 20,000 times too fast. Its 20 activation energies are off by 7 kJ/mol (42%), which missed. In that order CCSD(T), which lacks that Ti case, is off by 6%, 16%, elevenfold, eightfold and 21%. Four more cases have no calculated rate. Nearly all the rates are of silanes and germanes, and none is of Mo, W, Ru, Rh or Ir, nor of an exchange between centres, a silylation, an addition to an oxo or a transfer of O."], "members": [{"member": "Hf(CH3O)4 + Br → Hf(CH3O)3(HCHO) + HBr", "ωB97M-V": 34.0, "PW6B95-D3(BJ)": 25.9, "PBE0-D3(BJ)": 20.4, "r²SCAN-D4": 7.9}, {"member": "Hf(CH3O)4 + CH3 → Hf(CH3O)3(HCHO) + CH4", "ωB97M-V": -46.5, "PW6B95-D3(BJ)": -51.7, "PBE0-D3(BJ)": -48.3, "r²SCAN-D4": -47.0}, {"member": "Hf(CH3O)4 + Cl → Hf(CH3O)3(HCHO) + HCl", "ωB97M-V": -39.0, "PW6B95-D3(BJ)": -41.2, "PBE0-D3(BJ)": -44.9, "r²SCAN-D4": -55.2}, {"member": "Hf(CH3O)4 + F → Hf(CH3O)3(HCHO) + HF", "note": "Its own record has doubts.", "ωB97M-V": -168.4, "PW6B95-D3(BJ)": -170.9, "PBE0-D3(BJ)": -170.9, "r²SCAN-D4": -182.4}, {"member": "Hf(CH3O)4 + H → Hf(CH3O)3(HCHO) + H2", "ωB97M-V": -38.9, "PW6B95-D3(BJ)": -43.4, "PBE0-D3(BJ)": -37.2, "r²SCAN-D4": -55.8}, {"member": "Hf(CH3O)4 + NH2 → Hf(CH3O)3(HCHO) + NH3", "note": "Its own record has doubts.", "ωB97M-V": -54.9, "PW6B95-D3(BJ)": -56.7, "PBE0-D3(BJ)": -56.8, "r²SCAN-D4": -57.2}, {"member": "Hf(CH3O)4 + O → Hf(CH3O)3(HCHO) + OH (O as a triplet)", "note": "Its own record has doubts.", "ωB97M-V": -37.5, "PW6B95-D3(BJ)": -38.5, "PBE0-D3(BJ)": -44.8, "r²SCAN-D4": -62.0}, {"member": "Hf(CH3O)4 + OH → Hf(CH3O)3(HCHO) + H2O", "ωB97M-V": -97.4, "PW6B95-D3(BJ)": -98.9, "PBE0-D3(BJ)": -100.1, "r²SCAN-D4": -105.5}], "agreement": {"margin": 4.0, "all methods": {"on_each_member's_sign": {"agree": 8, "disagree": 0}, "on_each_pair's_order": {"agree": 19, "disagree": 5, "too_close_to_tell": 4}}, "PW6B95-D3(BJ) against ωB97M-V": {"on_each_member's_sign": {"agree": 8, "disagree": 0}, "on_each_pair's_order": {"agree": 25, "disagree": 0, "too_close_to_tell": 3}, "mean_difference": -3.35, "mean_absolute_difference_as_percent_of_the_mean_size": 5.2, "mean_absolute_difference_in_changes_between_members_as_percent_of_their_mean_size": 4.3}, "PBE0-D3(BJ) against ωB97M-V": {"on_each_member's_sign": {"agree": 8, "disagree": 0}, "on_each_pair's_order": {"agree": 23, "disagree": 0, "too_close_to_tell": 5}, "mean_difference": -4.25, "mean_absolute_difference_as_percent_of_the_mean_size": 7.2, "mean_absolute_difference_in_changes_between_members_as_percent_of_their_mean_size": 8.3}, "r²SCAN-D4 against ωB97M-V": {"on_each_member's_sign": {"agree": 8, "disagree": 0}, "on_each_pair's_order": {"agree": 19, "disagree": 4, "too_close_to_tell": 5}, "mean_difference": -13.6, "mean_absolute_difference_as_percent_of_the_mean_size": 21.0, "mean_absolute_difference_in_changes_between_members_as_percent_of_their_mean_size": 18.0}}}, {"quantity": "the enthalpy of the fastest path's highest saddle over the free reactants at 298 K, in kJ/mol", "methods_and_checks": ["Single points in def2-TZVPD in PySCF, on ωB97X-D3(BJ) structures (or in a few cases ωB97X-V's) that the learned potential OrbMol-v2 proposed, with harmonic thermal terms. Each is one reaction of free molecules in the gas, which was listed by rule, and the pair may react faster in another way. Against measurements on small molecules, ωB97M-V missed three of our five marks. Its reaction enthalpies are off by 7 kJ/mol on average (8%) in 27 cases with no transition metal, which passed, and by 20 (24%) in 14 with one, which missed. Its 16 rates of abstraction are off threefold on average, which passed. Its 12 other rates are off twentyfold, and their changes between like cases by 106%, which missed. The worst are its only two of transition metals: Ti(NMe2)4 with NH3 is ten million times too slow, for no known reason, and Fe(CO)4 with H2, which changes spin, 20,000 times too fast. Its 20 activation energies are off by 7 kJ/mol (42%), which missed. In that order CCSD(T), which lacks that Ti case, is off by 6%, 16%, elevenfold, eightfold and 21%. Four more cases have no calculated rate. Nearly all the rates are of silanes and germanes, and none is of Mo, W, Ru, Rh or Ir, nor of an exchange between centres, a silylation, an addition to an oxo or a transfer of O."], "members": [{"member": "Hf(CH3O)4 + CH3 → Hf(CH3O)3(HCHO) + CH4", "ωB97M-V": 40.3, "PW6B95-D3(BJ)": 28.8, "PBE0-D3(BJ)": 24.0, "r²SCAN-D4": 23.6}, {"member": "Hf(CH3O)4 + F → Hf(CH3O)3(HCHO) + HF", "note": "Its own record has doubts.", "ωB97M-V": -180.4, "PW6B95-D3(BJ)": -182.9, "PBE0-D3(BJ)": -185.2, "r²SCAN-D4": -214.6}, {"member": "Hf(CH3O)4 + H → Hf(CH3O)3(HCHO) + H2", "ωB97M-V": 20.3, "PW6B95-D3(BJ)": 10.7, "PBE0-D3(BJ)": 6.2, "r²SCAN-D4": -10.1}, {"member": "Hf(CH3O)4 + NH2 → Hf(CH3O)3(HCHO) + NH3", "note": "Its own record has doubts.", "ωB97M-V": -20.1, "PW6B95-D3(BJ)": -24.1, "PBE0-D3(BJ)": -31.4, "r²SCAN-D4": -45.0}, {"member": "Hf(CH3O)4 + O → Hf(CH3O)3(HCHO) + OH (O as a triplet)", "note": "Its own record has doubts.", "ωB97M-V": -15.1, "PW6B95-D3(BJ)": -27.3, "PBE0-D3(BJ)": -28.2, "r²SCAN-D4": -63.0}], "agreement": {"margin": 4.0, "all methods": {"on_each_member's_sign": {"agree": 4, "disagree": 1}, "on_each_pair's_order": {"agree": 9, "disagree": 1}}, "PW6B95-D3(BJ) against ωB97M-V": {"on_each_member's_sign": {"agree": 5, "disagree": 0}, "on_each_pair's_order": {"agree": 9, "disagree": 0, "too_close_to_tell": 1}, "mean_difference": -7.96, "mean_absolute_difference_as_percent_of_the_mean_size": 14.4, "mean_absolute_difference_in_changes_between_members_as_percent_of_their_mean_size": 5.6}, "PBE0-D3(BJ) against ωB97M-V": {"on_each_member's_sign": {"agree": 5, "disagree": 0}, "on_each_pair's_order": {"agree": 9, "disagree": 0, "too_close_to_tell": 1}, "mean_difference": -11.9, "mean_absolute_difference_as_percent_of_the_mean_size": 21.6, "mean_absolute_difference_in_changes_between_members_as_percent_of_their_mean_size": 5.4}, "r²SCAN-D4 against ωB97M-V": {"on_each_member's_sign": {"agree": 4, "disagree": 1}, "on_each_pair's_order": {"agree": 9, "disagree": 1}, "mean_difference": -30.8, "mean_absolute_difference_as_percent_of_the_mean_size": 55.8, "mean_absolute_difference_in_changes_between_members_as_percent_of_their_mean_size": 14.9}}}]}